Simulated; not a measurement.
{"series": "Adsorption of the compounds MMe3 on α-cristobalite SiO₂(101) with 2.4 OSiMe₃ and 2.4 OH per nm²", "what_changes": "the central atom M", "about": "These values are gathered from the members' own records, and the series may have further members that aren't given here. A pair of members is compared in the methods that have both. The methods disagree on it if two put it in opposite orders, each by more than any stated margin, and it's otherwise too close to tell if one is within that margin. Signs are counted likewise. A percentage is null where the mean size is within the margin. Agreement between methods doesn't show that they're right.", "quantities": [{"quantity": "adsorption energy, in eV", "methods_and_checks": ["Plane-wave PAW DFT, with one adsorbate in a periodic slab's cell. A learned potential proposed the poses, r²SCAN+rVV10 relaxed the best, and the other functionals took its lowest structure, which they relaxed again on metals and left as it was elsewhere, so another form may be lower in them. Each value is for the lowest structure found in which the adsorbate stays whole, counted from the clean slab and the free adsorbate, and is negative for binding. A member that reacted in every start, or in effect in its lowest structure, is missing. Reactions weren't searched for and no barrier was calculated, so a member with no remark on a lower product may be only metastable too. Members can also differ in their cell, as each one's coverage shows, and unlike surfaces in their slab's thickness and in how fully they're ended."], "members": [{"member": "BMe3", "note": "0.6 per nm²; no bond to the surface, reaching below the outermost atoms; its class is unchecked against measurements", "r²SCAN+rVV10": -0.43, "rev-vdW-DF2": -0.39, "RPBE-D3": -0.43, "HSE06-D3": -0.45, "ωB97M-V": -0.48}, {"member": "AlMe3", "note": "0.6 per nm²; Al bonded to the surface's O at 2.01 Å, reaching below the outermost atoms; counted from the monomer, though its vapour can be largely dimers; its class is unchecked against measurements; its own record has a doubt", "r²SCAN+rVV10": -0.98, "rev-vdW-DF2": -0.76, "RPBE-D3": -0.66, "HSE06-D3": -0.97, "ωB97M-V": -1.05}, {"member": "GaMe3", "note": "0.6 per nm²; Ga bonded to the surface's O at 2.24 Å, reaching below the outermost atoms; its class is unchecked against measurements; its own record has a doubt", "r²SCAN+rVV10": -0.68, "rev-vdW-DF2": -0.46, "RPBE-D3": -0.39, "HSE06-D3": -0.65, "ωB97M-V": -0.75}, {"member": "InMe3", "note": "0.6 per nm²; In bonded to the surface's O at 2.42 Å, reaching below the outermost atoms; its class is unchecked against measurements; its own record has a doubt", "r²SCAN+rVV10": -0.72, "rev-vdW-DF2": -0.47, "RPBE-D3": -0.41, "HSE06-D3": -0.69, "ωB97M-V": -0.79}], "agreement": {"margin": 0.05, "all methods": {"on_each_member's_sign": {"agree": 4, "disagree": 0}, "on_each_pair's_order": {"agree": 3, "disagree": 0, "too_close_to_tell": 3}}, "rev-vdW-DF2 against r²SCAN+rVV10": {"on_each_member's_sign": {"agree": 4, "disagree": 0}, "on_each_pair's_order": {"agree": 5, "disagree": 0, "too_close_to_tell": 1}, "mean_difference": 0.182, "mean_absolute_difference_as_percent_of_the_mean_size": 26.0, "mean_absolute_difference_in_changes_between_members_as_percent_of_their_mean_size": 37.3}, "RPBE-D3 against r²SCAN+rVV10": {"on_each_member's_sign": {"agree": 4, "disagree": 0}, "on_each_pair's_order": {"agree": 3, "disagree": 0, "too_close_to_tell": 3}, "mean_difference": 0.23, "mean_absolute_difference_as_percent_of_the_mean_size": 32.7, "mean_absolute_difference_in_changes_between_members_as_percent_of_their_mean_size": 58.0}, "HSE06-D3 against r²SCAN+rVV10": {"on_each_member's_sign": {"agree": 4, "disagree": 0}, "on_each_pair's_order": {"agree": 5, "disagree": 0, "too_close_to_tell": 1}, "mean_difference": 0.0125, "mean_absolute_difference_as_percent_of_the_mean_size": 3.2, "mean_absolute_difference_in_changes_between_members_as_percent_of_their_mean_size": 10.1}, "ωB97M-V against r²SCAN+rVV10": {"on_each_member's_sign": {"agree": 4, "disagree": 0}, "on_each_pair's_order": {"agree": 5, "disagree": 0, "too_close_to_tell": 1}, "mean_difference": -0.065, "mean_absolute_difference_as_percent_of_the_mean_size": 9.3, "mean_absolute_difference_in_changes_between_members_as_percent_of_their_mean_size": 3.6}}}]}